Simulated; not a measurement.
{"series": "Local modes of Hf_Al–H_i(-1) across hosts", "what_changes": "the host", "about": "These values are gathered from the members' own records, and the series may have further members that aren't given here. A pair of members is compared in the methods that have both. The methods disagree on it if two put it in opposite orders, each by more than any stated margin, and it's otherwise too close to tell if one is within that margin. Signs are counted likewise. A percentage is null where the mean size is within the margin. Agreement between methods doesn't show that they're right.", "quantities": [{"quantity": "the harmonic wavenumber of the highest local vibrational mode of the defect's light atoms and their neighbours, in cm⁻¹", "methods_and_checks": ["Plane-wave PAW DFT in VASP, by finite displacements, in cells of 64 to 224 sites. Each method relaxes the defect itself, on one fixed lattice. A mode counts as local only outside the host's phonon bands, so a defect with none may still vibrate faster than one whose mode lies in a gap between them. Another method's value is for the mode that is highest in r²SCAN, though it may not be that method's own highest. It's r²SCAN's value times their ratio, which may be from a smaller cell or fewer k-points. A small v is a vacancy. For modes of H, r²SCAN passed a check against 43 measured lines, mostly stretches, in Si, Ge, III–V and II–VI compounds and oxides. Taking the anharmonic fundamental where one is given, it was 3.3% off on average and 12% at worst, and its changes between defects in one host were 15% off, with the right sign in all 61 that were over 3%. Ten of those stretches have only a harmonic value, which was 5% too high on average. With the same anharmonic shifts, HSE06 was about 4% off (mostly too high), PBEsol 6% (mostly too low) and RPBE 3%."], "members": [{"member": "wurtzite AlN", "note": "In r²SCAN it lies 106% above the host's phonon bands. The light atom with the largest share is H (99%), which is nearest to Al at 1.79 Å and Al at 1.80 Å.", "r²SCAN": 1847.0, "HSE06": 1840.0, "PBEsol": 1783.0, "RPBE": 1794.0}, {"member": "α-Al₂O₃", "note": "In r²SCAN it lies 170% above the host's phonon bands. The light atom with the largest share is H (99%), which is nearest to Al at 1.69 Å and Hf at 1.75 Å.", "r²SCAN": 2365.0, "HSE06": 2357.0, "PBEsol": 2330.0, "RPBE": 2363.0}, {"member": "θ-Al₂O₃", "note": "In r²SCAN it lies 80% above the host's phonon bands. The light atom with the largest share is H (97%), which is nearest to Al at 1.76 Å and Al at 1.76 Å.", "r²SCAN": 1721.0, "HSE06": 1702.0, "PBEsol": 1639.0, "RPBE": 1682.0}], "agreement": {"margin": 10.0, "all methods": {"on_each_member's_sign": {"agree": 3, "disagree": 0}, "on_each_pair's_order": {"agree": 3, "disagree": 0}}, "HSE06 against r²SCAN": {"on_each_member's_sign": {"agree": 3, "disagree": 0}, "on_each_pair's_order": {"agree": 3, "disagree": 0}, "mean_difference": -11.3, "mean_absolute_difference_as_percent_of_the_mean_size": 0.6, "mean_absolute_difference_in_changes_between_members_as_percent_of_their_mean_size": 1.9}, "PBEsol against r²SCAN": {"on_each_member's_sign": {"agree": 3, "disagree": 0}, "on_each_pair's_order": {"agree": 3, "disagree": 0}, "mean_difference": -60.3, "mean_absolute_difference_as_percent_of_the_mean_size": 3.1, "mean_absolute_difference_in_changes_between_members_as_percent_of_their_mean_size": 7.3}, "RPBE against r²SCAN": {"on_each_member's_sign": {"agree": 3, "disagree": 0}, "on_each_pair's_order": {"agree": 3, "disagree": 0}, "mean_difference": -31.3, "mean_absolute_difference_as_percent_of_the_mean_size": 1.6, "mean_absolute_difference_in_changes_between_members_as_percent_of_their_mean_size": 7.9}}}]}